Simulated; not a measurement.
{"material": "Im-3m Fe(100) on Fm-3m MgO(100)", "family": "metals on semiconductors and insulators", "design": {"substrate": "MgO", "film": "Fe", "fit": 1}, "method": "One abrupt interface between two stoichiometric slabs in vacuum, at 0 K, with the film strained to the substrate. Indices are on the axes of each space group's standard setting. Each crystal was relaxed beforehand in r²SCAN+rVV10 in VASP. The learned potential PET-MAD ranked its faces and endings, and with D3 chose the arrangement, and but for magnetic metals and some other magnets set the film's thinning and inner displacements and each slab's far face, which DFT holds as they are. r²SCAN+rVV10 in our DFT code (PAW, 480 eV, dipole correction) relaxed up to 6 Å on each side of the interface, and the same atoms of each slab alone, for up to three pairs of endings. The values are those of the pair with the highest work of separation less the cost of its two cuts, which is the potential's less what the bare slabs gain in DFT. Band edges are those of the unstrained bulk crystals in HSE06, plus any spin–orbit shift from r²SCAN in VASP, lined up by the atoms' potentials in each slab's middle, and followed to the interface along any field there.", "check_against_measurements": {"summary": "The barriers were compared with published measurements on 249 pairs, whatever face was measured and with a pair's two barriers related by its measured gap, and were 0.45 eV off for electrons and 0.53 for holes (root mean square), with the largest misses on wide gaps. Their differences between two substrates under one metal beat predicting none, though for electrons only narrowly without the gaps of over 5 eV, but those between two metals on one substrate didn't: they were 0.44 eV off against 0.38, though 70% of those measured at 0.2 eV or more had the right sign. The works were compared with those of 62 pairs, mostly from liquid drops on ceramics or glass and then raised by 28% (the median by which the solid metals' calculated surface energies exceed their liquids' measured surface tensions), and were 0.76 J/m² too high on average, most of all on nitrides, SiC and diamond, and their differences were worse than predicting none (1.04 against 0.54 J/m²). The dipole is unchecked. Where two metals' barriers were calculated to differ by 0.65 eV or more, the measured difference was typically a third of that, so a ranking of metals is the calculation's, and may not hold in real contacts. The 25 electron barriers that were calculated at 0.6 eV or less, with 1.5 eV or more for holes, were 0.5 eV too low on average. About a fifth of the library was added after this comparison: most of its magnets, ordered alloys and semimetals, every crystal of over 24 atoms, and those with Pr, Nd or a noble gas. Eleven electron barriers with those metals, seven of them Cr's, were then 0.77 eV off, or 0.43 without Cr on BN, which was 2.2 eV too low. Three more were stopped unfinished.", "properties": {"electron barrier": {"bar": "missed, with an error in a change of substrate of 0.63 eV, against a bar of 0.40 and 1.31 for predicting no change", "least_change_taken_as_resolved": "0.65 eV"}, "hole barrier": {"bar": "missed, with an error in a change of substrate of 0.80 eV, against a bar of 0.40 and 1.71 for predicting no change", "least_change_taken_as_resolved": "0.8 eV"}}, "failed": {"a barrier's change between two metals on one substrate": "an error of 0.44 eV, against a bar of 0.40 and 0.38 for predicting no change", "work of separation": "an error in a change of 1.04 J/m², against a bar of 0.45 and 0.54 for predicting no change"}}, "known_limit": "Against measurements of liquid metals on crystals with a gap, this method's works of separation did worse than predicting no change. They are those of ideal, clean faces, and can be many times the measured ones, above all on diamond, SiC and nitrides. Our DFT code often warns that a k-mesh, which is shifted off Γ, lacks the crystal's symmetry. For 107 bulk crystals with that warning, the HSE06 gaps were within 0.1 eV of VASP's. Its effect on the slabs is untested.", "warnings": ["Nothing tests how far the two crystals would react in time, or whether this interface could be grown. Other faces, endings or oxygen contents can give very different values."], "substrate": {"formula": "MgO", "space_group": "Fm-3m", "lattice_lengths_A": [4.185, 4.185, 4.185], "face": "(100)", "cells_in_the_ending": 1, "outer_planes_before_relaxing": "MgO, MgO at 2.1 Å", "on_the_relaxed_bare_face": "each element's outermost atom lies at a depth of 0.0 Å for O and 0.0 Å for Mg", "hse06_gap_eV": 6.69, "r2scan_rvv10_gap_without_spin_orbit_coupling_eV": 5.78, "spin_orbit_coupling_included": false, "bare_ionisation_energy_eV": 6.4, "bare_electron_affinity_eV": -0.29}, "film": {"formula": "Fe", "space_group": "Im-3m", "lattice_lengths_A": [2.855, 2.855, 2.855], "face": "(100)", "cells_in_the_ending": 1, "outer_planes_before_relaxing": "Fe, Fe at 1.4 Å, Fe at 2.9 Å", "note": "The lattice lengths are the unstrained crystal's, and the bare levels the strained film's.", "bare_work_function_eV": 3.8}, "fit": "1 cell of Fe(100) on 1 of MgO(100), with [010] along [011], in 8.8 Å² and 27 atoms; the film is strained by +3.6% and +3.6% in the plane and −4.0% along its normal", "values": {"electron_barrier_eV": 2.21, "hole_barrier_eV": 4.48, "work_of_separation_J_per_m2": 2.01, "shortest_distance_across_A": 2.1, "interface_dipole_eV": 1.88}, "standard_errors": {}, "definitions": {"electron_barrier_eV": "The substrate's conduction edge less the Fermi level.", "hole_barrier_eV": "The Fermi level less the substrate's valence edge.", "work_of_separation_J_per_m2": "The energy to part the interface into two relaxed slabs, with the film still strained.", "shortest_distance_across_A": "The shortest distance between an atom of the substrate and one of the film.", "interface_dipole_eV": "How far joining raises the film's levels against the substrate's, from where a common vacuum level puts them."}, "search": ["the learned potential PET-MAD, with D3's dispersion, relaxed 32 placings, and has a work of separation of 3.25 J/m² for this one", "MgO ends, before relaxing and in one cell of its face, in MgO, MgO at 2.1 Å", "the potential has no spin, and was given Cr in place of Fe", "in the search, ferromagnetic Fe kept its bulk's structure throughout"], "other_endings": [], "bonding": "shortest distance across 2.10 Å (Fe–O, the film's atom first); contacts within 1.17 times their covalent radii and 0.7 Å of both atoms' shortest: Fe–O 11.4 per nm² at 2.10 Å", "structure": {"cell_A": [[2.959, 0.0, 0.0], [0.0, 2.959, 0.0], [0.0, 0.0, 43.2]], "symbols": "Mg O Mg O Mg O Mg O Mg O Mg O Mg O Mg O Mg O Fe Fe Fe Fe Fe Fe Fe Fe Fe", "substrate_atoms": 18, "positions_from_the_learned_potential_A": [[2.96, 2.96, 6.77], [1.48, 1.48, 6.75], [1.48, 1.48, 8.86], [2.96, 2.96, 8.88], [2.96, 2.96, 10.95], [1.48, 1.48, 10.97], [1.48, 1.48, 13.05], [0.0, 2.96, 13.05], [0.0, 0.0, 15.14], [1.48, 1.48, 15.14], [1.48, 1.48, 17.24], [2.96, 0.0, 17.24], [0.0, 2.96, 19.33], [1.48, 1.48, 19.33], [1.48, 1.48, 21.42], [0.0, 2.96, 21.43], [0.0, 2.96, 23.57], [1.48, 1.48, 23.47], [1.48, 1.48, 36.45], [0.0, 2.96, 35.08], [1.48, 1.48, 33.71], [0.0, 2.96, 32.34], [1.48, 1.48, 30.97], [0.0, 2.96, 29.6], [1.48, 1.48, 28.22], [0.0, 2.96, 26.85], [1.48, 1.48, 25.48]], "relaxed_positions_A": [[2.96, 2.96, 6.77], [1.48, 1.48, 6.75], [1.48, 1.48, 8.86], [2.96, 2.96, 8.88], [2.96, 2.96, 10.95], [1.48, 1.48, 10.97], [1.48, 1.48, 13.05], [0.0, 2.96, 13.05], [0.0, 0.0, 15.14], [1.48, 1.48, 15.14], [1.48, 1.48, 17.24], [2.96, 0.0, 17.24], [0.0, 2.96, 19.33], [1.48, 1.48, 19.33], [1.48, 1.48, 21.42], [0.0, 2.96, 21.43], [0.0, 2.96, 23.56], [1.48, 1.48, 23.5], [1.48, 1.48, 36.46], [0.0, 2.96, 35.09], [1.48, 1.48, 33.72], [0.0, 2.96, 32.35], [1.48, 1.48, 30.98], [0.0, 2.96, 29.61], [1.48, 1.48, 28.24], [0.0, 2.96, 26.82], [1.48, 1.48, 25.6]], "largest_force_eV_per_A": 0.052}, "run_times": ["structure search with the learned potential PET-MAD and D3 (27 atoms): 51 s on 16 vCPUs (Intel Xeon).", "r²SCAN+rVV10 potentials and edges of a bulk crystal in our DFT code (2 atoms): 6 s on 16 vCPUs (Intel Xeon).", "HSE06 band edges of a bulk crystal in our DFT code (2 atoms): 4 s on 16 vCPUs (AMD EPYC).", "r²SCAN+rVV10 relaxation of a slab in our DFT code, 3 runs (9 to 27 atoms): 16 to 82 s each on 16 vCPUs (AMD EPYC).", "r²SCAN+rVV10 single point of a slab in our DFT code, 3 runs (9 to 27 atoms): 10 to 82 s each on 16 vCPUs (AMD EPYC)."]}